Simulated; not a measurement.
{"formula": "VMoNi6", "space_group": "Pmm2", "property": "orbital make-up of the electronic states", "method": {"name": "r²SCAN, with Löwdin's projections of the states", "program": "our DFT code", "known_error": "In our tests on 61 crystals, our DFT code and VASP agreed within 0.05 eV on a centre and 1 point on a share nine times in ten, but another choice of orbitals often changes a share by 10 to 60% of itself, and typically moves a centre by 0.1 eV, or by 0.3 for an early metal's d and 0.7 for a metal's p."}, "notes": ["Our DFT code projects the states on free atoms' orbitals, made orthogonal by Löwdin's method, and our own script averages over energy, so counts and shares are approximate.", "A shell's centre is the mean energy of the middle 80% of its filled states, over all its element's atoms, and its marks are the means around their 10% and 90% points. Its count includes its share of the bonds, so a formally empty shell has one too.", "Energies are from the Fermi level, and states are counted down to −12 eV, or −17 for V 3d and Mo 4d. A shell may have gaps between its marks, so its centre is a mean and needn't be a level. Weight in a distant band can pull a mark far out, and the centre too.", "Densities of states are of both spins, and are converged to about 5%, except beside narrow peaks and in dips. Those at the Fermi level are averaged over about 0.1 eV, so beside a steep edge they take in its tail.", "The rest of the states lies in shells that aren't named, such as most elements' outer s, or in no orbital, as between the atoms. Most metals' empty p shells aren't projected on, so their neighbours' counts and shares take in part of that weight."], "values": {"filled_shells": {"V 3d": {"electrons_per_atom": 3.9, "centre_eV": -2.54, "lower_mark_eV": -4.7, "upper_mark_eV": -0.5}, "Mo 4d": {"electrons_per_atom": 5.4, "centre_eV": -3.5, "lower_mark_eV": -5.4, "upper_mark_eV": -0.9}, "Ni 3d": {"electrons_per_atom": 8.8, "centre_eV": -2.34, "lower_mark_eV": -4.2, "upper_mark_eV": -0.8}}, "states_at_the_fermi_level_per_eV_per_atom": 0.75, "mean_states_per_eV_per_atom_in_ranges_from_the_fermi_level": {"−1.5 to 0 eV": 1.41, "−0.3 to 0 eV": 0.76, "0 to 0.3 eV": 0.8, "0 to 1.5 eV": 1.06}, "shares_at_the_fermi_level_percent": {"Ni 3d": 55, "V 3d": 17, "Mo 4d": 17, "the rest": 11}, "states_at_the_fermi_level_per_eV_per_atom_of_its_element": {"V 3d": 1.01, "Mo 4d": 0.99, "Ni 3d": 0.55}}, "structure": {"cell": {"a": 4.137, "b": 4.947, "c": 4.383}, "sites": [["V", "1a", 0, 0, 0], ["Mo", "1d", 0.5, 0.5, 0.3057], ["Ni", "1b", 0, 0.5, 0.9825], ["Ni", "1c", 0.5, 0, 0.3161], ["Ni", "2g", 0, 0.2476, 0.4919], ["Ni", "2h", 0.5, 0.2466, 0.812]], "relaxed_in": "r²SCAN", "starting_structure": "a guess, made by putting other elements into another crystal's structure, and relaxing or resizing it with learned potentials"}, "ground_state": {"method": "r²SCAN", "program": "our DFT code", "energy_above_hull_meV_per_atom": 5, "magnetic_order": "none"}, "notes_on_the_results": {"notes": ["Within 1.5 eV of the Fermi level the density of states, per eV and atom and averaged over about 0.1 eV, is highest (2.36) at −1.25 eV. Within 1.5 eV of the Fermi level it is lowest (0.67) at the upper end of that range."]}, "run_times": {"this_property": ["Our DFT code, r²SCAN single point with density of states (8 atoms, 504 k-points, 3,120-point k-mesh for the density of states): 37 s on 16 vCPUs (AMD EPYC)."]}}